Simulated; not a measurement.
{"formula": "Ti6NiIn2", "space_group": "P-62m", "property": "magnetic ordering temperature, exchange couplings and magnons", "method": {"name": "r²SCAN linear response, with a classical Monte Carlo", "program": "The DFT code and UppASD 6.0.2"}, "notes": ["The spins are turned slightly, with all the electrons free to relax, and the energy is mapped on E = −Σ J e·e over pairs of unit vectors, so a positive J favours parallel spins.", "The model leaves out anisotropy, which can hold a collinear order against a small gain.", "The Curie–Weiss temperature is much rougher than an ordering temperature, and can have the wrong sign where couplings compete.", "A coupling's neighbours are the number of such pairs that an atom of its first site has, on average.", "An element's sites are numbered as they come in the structure.", "The remaining notes are on the crystal's structure and ground state.", "r²SCAN can give a metal moments that are too large, or that the real one lacks, and can choose the wrong order."], "caution": "The crystal's structure or ground state is in some doubt; see the notes after the results.", "structure": {"cell": {"a": 7.612, "c": 3.182}, "sites": [["Ti", "3f", 0.3772, 0, 0], ["Ti", "3g", 0.7559, 0, 0.5], ["Ni", "1a", 0, 0, 0], ["In", "2d", "1/3", "2/3", 0.5]], "relaxed_in": "r²SCAN", "starting_structure": "a guess, made by putting other elements into a known structure and scaling its cell"}, "values": {"neel_temperature_K": null, "mean_field_temperature_K": null, "curie_weiss_temperature_K": -394, "model_keeps_the_order": false, "magnon_bandwidth_meV": null, "mean_spins_with_what_they_induce_μB": {"Ti1": 1.3}, "chief_couplings": [{"pair": "Ti1–Ti1", "distance_Å": 3.18, "neighbours": 0.667, "spins": "opposed", "J_meV": -61.8}, {"pair": "Ti1–Ti1", "distance_Å": 3.18, "neighbours": 1.33, "spins": "opposed", "J_meV": -42.9}, {"pair": "Ti1–Ti1", "distance_Å": 4.14, "neighbours": 4, "spins": "67% opposed", "J_meV": -19.3}, {"pair": "Ti1–Ti1", "distance_Å": 4.97, "neighbours": 0.667, "spins": "parallel", "J_meV": -1.5}, {"pair": "Ti1–Ti1", "distance_Å": 4.97, "neighbours": 1.33, "spins": "opposed", "J_meV": 1.5}, {"pair": "Ti1–Ti1", "distance_Å": 5.22, "neighbours": 8, "spins": "33% opposed", "J_meV": 4.9}, {"pair": "Ti1–Ti1", "distance_Å": 5.9, "neighbours": 2.67, "spins": "parallel", "J_meV": 5.4}, {"pair": "Ti1–Ti1", "distance_Å": 5.9, "neighbours": 1.33, "spins": "opposed", "J_meV": 3.7}, {"pair": "Ti1–Ti1", "distance_Å": 6.36, "neighbours": 2, "spins": "parallel", "J_meV": 5.3}]}, "ground_state": {"method": "r²SCAN", "program": "dft", "energy_above_hull_meV_per_atom": 37, "magnetic_order": "antiferromagnetic"}, "notes_on_the_results": {"notes": ["In this calculation it is a metal.", "All of one atom's couplings add up to: Ti1 +162 meV. In such a sum each counts as positive where it favours this order. The model fades them out between 12 and 24 Å, and each sum is of the faded ones, though the chief couplings are given whole. Pairs that the crystal's symmetry relates have different couplings in this order, which no Heisenberg model on a rigid lattice would give. One cause may be that the order strains the cell, so that the pairs' lengths differ from those listed by up to 0.02 Å. The couplings are therefore averaged, and then add up to: Ti1 +158 meV. In the model, parallel spins lie 130 meV per spin above this order, with the structure held.", "Cooled in UppASD, the model ends in a spiral or canted state, 12 meV per spin below this order. That gain is 13.2% of the cooled state's energy. In that state the Ti1–Ti1 pairs at 4.14 Å that are parallel in this order have a mean cosine of −0.50, and the Ti1–Ti1 pairs at 4.14 Å that are opposed in this order have a mean cosine of −0.50. That is for the averaged couplings. With those that were calculated, a small turn lowers this order's energy markedly, so a canted state or another order may lie lower.", "In a classical Monte Carlo (UppASD) the cooled state orders at 416 K, against 704 K in mean field. Since that state isn't the collinear order that was calculated, neither of its temperatures is given as a value. Couplings from small turns may not hold so far from the calculated order, so they suggest only that turning some spins would lower it. Pairs with the small moments of Ti1 carry 83% of the couplings. Such moments change their size as they turn, which the model leaves out, so the temperatures are rough.", "The response is on a k-mesh of 392 points, with a smearing of 0.1 eV.", "A metal's distant couplings converge slowly. In our test on 142 metals of up to 16 atoms, by the force theorem, a k-mesh 1.5 times as fine, with the couplings faded out by 36 Å, changed the mean-field temperature by a median 1%. It changed those stiffnesses and magnon speeds that we would give as values by a median 3%, and one in ten by over 14%, and it reversed the order's stability against small turns in 9 of the metals.", "The remaining notes are on the crystal's structure and ground state.", "In its magnetic order, a distortion shifts atoms by up to 0.01 Å, which is averaged out in the structure that is given."]}, "run_times": {"this_property": ["r²SCAN single point (18 atoms, 48 k-points, spin-polarised, light settings): 32 s on 4 vCPUs (AMD EPYC).", "r²SCAN single point with exchange couplings (18 atoms, 392 k-points, spin-polarised): 21 min on 60 vCPUs (Intel Xeon).", "UppASD, classical Heisenberg Monte Carlo temperature scan with the model's ground state (6 spins and 3,282 couplings per cell, supercells of some thousands of spins): 7.6 min on 2 vCPUs (AMD EPYC).", "Together these used 21 vCPU-hours."]}}